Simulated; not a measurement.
{"material": "Fm-3m Li₂O(111) on F-43m BP(111)B", "family": "junctions of semiconductors and insulators", "design": {"substrate": "BP", "film": "Li2O", "fit": 1}, "method": "One abrupt interface between two stoichiometric slabs in vacuum, at 0 K, with the film strained to the substrate. Indices are on the axes of each space group's standard setting. Each crystal was relaxed beforehand in r²SCAN+rVV10 in VASP. The learned potential PET-MAD ranked its faces and endings, and with D3 chose the arrangement, and but for magnetic metals and some other magnets set the film's thinning and inner displacements and each slab's far face, which DFT holds as they are. r²SCAN+rVV10 in our DFT code (PAW, 480 eV, dipole correction) relaxed up to 6 Å on each side of the interface, and the same atoms of each slab alone, for up to three pairs of endings. The values are those of the pair with the highest work of separation less the cost of its two cuts, which is the potential's less what the bare slabs gain in DFT. Band edges are those of the unstrained bulk crystals in HSE06, plus any spin–orbit shift from r²SCAN in VASP, lined up by the atoms' potentials in each slab's middle, and followed to the interface along any field there.", "check_against_measurements": {"summary": "The valence offsets were compared with published measurements on 103 pairs, whatever face was measured, and the conduction offsets on 40, many of them derived from measured gaps. They were 0.91 and 0.93 eV off (root mean square). Half of the valence offsets were within 0.38 eV, but 19 missed by over 1 eV, and the worst by 3.9 eV. Sorted afterwards, those with a face that is said to be made neutral by a partly filled plane, or with a warning of a field, did no better than predicting no change, and those with a gap of over 6 eV were about 1.2 eV off. The work and the dipole are unchecked. About a fifth of the library was added after this comparison: most of its magnets, ordered alloys and semimetals, every crystal of over 24 atoms, and those with Pr, Nd or a noble gas.", "properties": {"valence offset": {"bar": "missed, with a mean error in a change of 0.92 eV, against a bar of 0.35 and 1.76 for predicting no change", "least_change_taken_as_resolved": "0.95 eV"}, "conduction offset": {"bar": "missed, with a mean error in a change of 0.70 eV, against a bar of 0.35 and 1.42 for predicting no change", "least_change_taken_as_resolved": "0.95 eV"}}}, "known_limit": "Our DFT code often warns that a k-mesh, which is shifted off Γ, lacks the crystal's symmetry. For 107 bulk crystals with that warning, the HSE06 gaps were within 0.1 eV of VASP's. Its effect on the slabs is untested.", "warnings": ["Nothing tests how far the two crystals would react in time, or whether this interface could be grown. Other faces, endings or oxygen contents can give very different values."], "caution": "Some of these results are doubtful; see the notes after them.", "substrate": {"formula": "BP", "space_group": "F-43m", "lattice_lengths_A": [4.527, 4.527, 4.527], "face": "(111)B", "cells_in_the_ending": 4, "outer_planes_before_relaxing": "B, P₄ at 2.0 Å, B₄ at 2.6 Å", "on_the_relaxed_bare_face": "each element's outermost atom lies at a depth of 0.0 Å for B and 0.6 Å for P", "hse06_gap_eV": 1.95, "r2scan_rvv10_gap_without_spin_orbit_coupling_eV": 1.38, "spin_orbit_coupling_included": false, "bare_ionisation_energy_eV": 5.72, "bare_electron_affinity_eV": 3.77}, "film": {"formula": "Li2O", "space_group": "Fm-3m", "lattice_lengths_A": [4.565, 4.565, 4.565], "face": "(111)", "cells_in_the_ending": 1, "outer_planes_before_relaxing": "Li, O at 0.7 Å, Li at 1.3 Å, Li at 2.6 Å", "on_the_relaxed_bare_face": "each element's outermost atom lies at a depth of 0.0 Å for Li and 0.6 Å for O", "note": "The lattice lengths are the unstrained crystal's, and the bare levels the strained film's.", "hse06_gap_eV": 6.67, "r2scan_rvv10_gap_without_spin_orbit_coupling_eV": 5.72, "spin_orbit_coupling_included": false, "bare_ionisation_energy_eV": 4.91, "bare_electron_affinity_eV": -1.76}, "fit": "4 cells of Li₂O(111) on 4 of BP(111)B, with [1-10] along [10-1], in 35.5 Å² and 156 atoms; the film is strained by −0.8% and −0.8% in the plane and +0.5% along its normal", "values": {"valence_offset_eV": -2.6, "conduction_offset_eV": 2.11, "work_of_separation_J_per_m2": 1.52, "shortest_distance_across_A": 1.34, "interface_dipole_eV": -3.42, "alignment": "straddling (type I), with the lower conduction edge in BP and the higher valence edge in BP"}, "standard_errors": {}, "definitions": {"valence_offset_eV": "The film's valence edge less the substrate's.", "conduction_offset_eV": "The film's conduction edge less the substrate's.", "work_of_separation_J_per_m2": "The energy to part the interface into two relaxed slabs, with the film still strained.", "shortest_distance_across_A": "The shortest distance between an atom of the substrate and one of the film.", "interface_dipole_eV": "How far joining raises the film's levels against the substrate's, from where a common vacuum level puts them."}, "search": ["the learned potential PET-MAD, with D3's dispersion, relaxed 32 placings of 2 pairs of endings, and has a work of separation of 1.75 J/m² for this one", "BP(111)B is made neutral by a partly filled outer plane, and ends, before relaxing and in 4 cells of its face, in B, P₄ at 2.0 Å, B₄ at 2.6 Å", "Li₂O ends, before relaxing and in one cell of its face, in Li, O at 0.7 Å, Li at 1.3 Å, Li at 2.6 Å"], "other_endings": ["in the same DFT with BP ending in P₃, B₄ at 0.7 Å, P₄ at 2.6 Å, which ranks 1.00 J/m² behind: valence offset −0.14 eV, conduction offset +4.58 eV, dipole −1.68 eV and work of separation 0.50 J/m², with a bare ionisation energy of 6.45 eV for BP and Li–P nearest across (its joined cell's furthest atom, of B, moved 0.49 Å; less sure, for next to no gap in the joined cell and states deep in a bare slab's gap)"], "bonding": "shortest distance across 1.34 Å (O–B, the film's atom first); contacts within 1.17 times their covalent radii and 0.7 Å of both atoms' shortest: O–B 2.8 per nm² at 1.34 Å, Li–P 8.5 per nm² at 2.60 Å", "structure": {"cell_A": [[6.402, 0.0, 0.0], [-3.201, 5.544, 0.0], [0.0, 0.0, 53.76]], "symbols": "B B B P P P P B B B B P P P P B B B B P P P P B B B B P P P P B B B B P P P P B B B B P P P P B B B B P P P P B B B B P P P P B B B B P P P P B Li O Li Li O Li Li O Li Li O Li Li O Li Li O Li Li O Li Li O Li Li O Li Li O Li Li O Li Li O Li Li O Li Li O Li Li O Li Li O Li Li O Li Li O Li Li O Li Li O Li Li O Li Li O Li Li O Li Li O Li Li O Li Li O Li Li O Li Li O Li", "substrate_atoms": 72, "positions_from_the_learned_potential_A": [[-1.55, 2.75, 6.56], [0.0, 0.06, 6.56], [1.55, 2.75, 6.56], [1.67, 0.9, 6.74], [-0.0, 3.78, 6.73], [4.74, 0.89, 6.74], [3.2, 3.7, 6.79], [0.0, 3.71, 8.77], [1.61, 0.92, 8.78], [3.2, 3.7, 8.83], [4.8, 0.92, 8.78], [3.2, 1.84, 9.44], [1.6, 4.63, 9.44], [0.0, 1.85, 9.42], [-1.59, 4.62, 9.43], [1.6, 4.62, 11.39], [3.2, 1.85, 11.39], [-1.6, 4.62, 11.39], [0.0, 1.85, 11.39], [-1.6, 2.77, 12.05], [-0.0, 0.0, 12.05], [1.6, 2.77, 12.05], [3.2, 0.0, 12.05], [0.0, 0.0, 14.01], [4.8, 2.77, 14.01], [3.2, 0.0, 14.01], [1.6, 2.77, 14.01], [0.0, 3.7, 14.66], [1.6, 0.92, 14.66], [3.2, 3.7, 14.66], [4.8, 0.92, 14.66], [1.6, 0.92, 16.62], [-0.0, 3.7, 16.62], [4.8, 0.92, 16.62], [3.2, 3.7, 16.62], [1.6, 4.62, 17.27], [3.2, 1.85, 17.27], [-1.6, 4.62, 17.27], [0.0, 1.85, 17.27], [3.2, 1.85, 19.23], [1.6, 4.62, 19.23], [-0.0, 1.85, 19.23], [-1.6, 4.62, 19.23], [0.0, 0.0, 19.89], [4.8, 2.77, 19.89], [3.2, 0.0, 19.89], [1.6, 2.77, 19.89], [-1.6, 2.77, 21.85], [-0.0, 0.0, 21.85], [1.6, 2.77, 21.85], [3.2, 0.0, 21.85], [1.6, 0.92, 22.5], [-0.0, 3.7, 22.5], [4.8, 0.92, 22.5], [3.2, 3.7, 22.5], [-0.0, 3.69, 24.47], [1.59, 0.93, 24.47], [3.2, 3.69, 24.44], [4.8, 0.93, 24.47], [3.2, 1.84, 25.08], [1.6, 4.62, 25.08], [-0.0, 1.85, 25.22], [-1.6, 4.62, 25.08], [1.58, 4.63, 26.99], [3.19, 1.82, 26.99], [-1.59, 4.63, 26.99], [-0.01, 1.84, 27.34], [4.68, 2.83, 27.78], [3.19, 5.41, 27.78], [1.71, 2.84, 27.78], [-0.01, 5.54, 27.72], [3.18, 3.69, 29.17], [1.59, 2.76, 47.2], [3.19, 3.68, 46.57], [-0.01, 1.83, 45.91], [3.18, 3.68, 44.59], [-0.01, 1.83, 43.93], [1.58, 2.76, 43.28], [-0.02, 1.83, 41.97], [1.58, 2.76, 41.31], [3.18, 3.68, 40.65], [1.58, 2.76, 39.32], [3.18, 3.68, 38.66], [-0.02, 1.83, 38.0], [3.18, 3.68, 36.68], [-0.02, 1.83, 36.01], [1.58, 2.76, 35.35], [-0.02, 1.83, 34.05], [1.6, 2.77, 33.36], [3.18, 3.68, 32.83], [1.53, 2.73, 31.34], [-0.02, 3.7, 30.8], [-0.02, 1.84, 29.94], [4.79, 2.76, 47.2], [-0.01, 3.68, 46.57], [3.19, 1.83, 45.91], [-0.02, 3.68, 44.59], [3.19, 1.83, 43.93], [4.79, 2.76, 43.28], [3.18, 1.83, 41.97], [4.78, 2.76, 41.31], [-0.02, 3.68, 40.65], [4.78, 2.76, 39.32], [-0.02, 3.68, 38.66], [3.18, 1.83, 38.0], [-0.02, 3.68, 36.68], [3.18, 1.83, 36.01], [4.78, 2.76, 35.35], [3.18, 1.82, 34.06], [4.77, 2.77, 33.36], [-0.01, 3.67, 32.73], [-1.57, 2.73, 31.34], [3.18, 3.68, 30.51], [3.19, 1.45, 29.89], [-0.01, 5.53, 47.2], [4.79, 0.91, 46.57], [-1.61, 4.61, 45.91], [4.78, 0.91, 44.59], [-1.61, 4.61, 43.93], [-0.02, 5.53, 43.28], [-1.62, 4.61, 41.97], [-0.02, 5.53, 41.31], [4.78, 0.91, 40.65], [-0.02, 5.53, 39.32], [4.78, 0.91, 38.66], [-1.62, 4.61, 38.0], [4.78, 0.91, 36.68], [-1.62, 4.61, 36.01], [-0.02, 5.53, 35.35], [-1.6, 4.62, 34.06], [-0.02, 5.53, 33.43], [4.8, 0.92, 32.73], [-0.02, 5.53, 31.55], [1.6, 0.9, 30.8], [-1.28, 4.8, 29.88], [3.19, 5.53, 47.2], [1.59, 0.91, 46.57], [1.59, 4.61, 45.91], [1.58, 0.91, 44.59], [1.59, 4.61, 43.93], [3.19, 5.53, 43.28], [1.58, 4.61, 41.97], [3.18, 5.53, 41.31], [1.58, 0.91, 40.65], [3.18, 5.53, 39.32], [1.58, 0.91, 38.66], [1.58, 4.61, 38.0], [1.58, 0.91, 36.68], [1.58, 4.61, 36.01], [3.18, 5.53, 35.35], [1.57, 4.62, 34.06], [3.19, 5.51, 33.36], [1.57, 0.92, 32.74], [-0.01, 0.05, 31.34], [4.77, 0.9, 30.8], [1.25, 4.8, 29.89]], "relaxed_positions_A": [[-1.55, 2.75, 6.56], [0.0, 0.06, 6.56], [1.55, 2.75, 6.56], [1.67, 0.9, 6.74], [-0.0, 3.78, 6.73], [4.74, 0.89, 6.74], [3.2, 3.7, 6.79], [0.0, 3.71, 8.77], [1.61, 0.92, 8.78], [3.2, 3.7, 8.83], [4.8, 0.92, 8.78], [3.2, 1.84, 9.44], [1.6, 4.63, 9.44], [0.0, 1.85, 9.42], [-1.59, 4.62, 9.43], [1.6, 4.62, 11.39], [3.2, 1.85, 11.39], [-1.6, 4.62, 11.39], [0.0, 1.85, 11.39], [-1.6, 2.77, 12.05], [0.0, 0.0, 12.05], [1.6, 2.77, 12.05], [3.2, 0.0, 12.05], [0.0, 0.0, 14.01], [4.8, 2.77, 14.01], [3.2, 0.0, 14.01], [1.6, 2.77, 14.01], [0.0, 3.7, 14.66], [1.6, 0.92, 14.66], [3.2, 3.7, 14.66], [4.8, 0.92, 14.66], [1.6, 0.92, 16.62], [0.0, 3.7, 16.62], [4.8, 0.92, 16.62], [3.2, 3.7, 16.62], [1.6, 4.62, 17.27], [3.2, 1.85, 17.27], [-1.6, 4.62, 17.27], [0.0, 1.85, 17.27], [3.2, 1.85, 19.23], [1.6, 4.62, 19.23], [0.0, 1.85, 19.23], [-1.6, 4.62, 19.23], [0.0, 0.0, 19.89], [4.8, 2.77, 19.89], [3.2, 0.0, 19.89], [1.6, 2.77, 19.89], [-1.6, 2.77, 21.85], [0.0, 0.0, 21.85], [1.6, 2.77, 21.85], [3.2, 0.0, 21.85], [1.6, 0.92, 22.5], [0.0, 3.7, 22.5], [4.8, 0.92, 22.5], [3.2, 3.7, 22.5], [0.0, 3.69, 24.47], [1.59, 0.93, 24.47], [3.2, 3.7, 24.45], [4.81, 0.93, 24.47], [3.2, 1.84, 25.09], [1.6, 4.62, 25.09], [0.0, 1.85, 25.21], [-1.6, 4.62, 25.09], [1.58, 4.63, 27.01], [3.2, 1.82, 27.01], [-1.58, 4.63, 27.01], [-0.0, 1.85, 27.33], [4.69, 2.83, 27.77], [3.2, 5.42, 27.77], [1.71, 2.83, 27.77], [-0.0, 5.54, 27.76], [3.19, 3.69, 29.2], [1.59, 2.76, 47.28], [3.19, 3.69, 46.65], [-0.01, 1.84, 45.99], [3.19, 3.68, 44.67], [-0.01, 1.84, 44.01], [1.59, 2.76, 43.36], [-0.01, 1.84, 42.05], [1.59, 2.76, 41.39], [3.19, 3.69, 40.73], [1.59, 2.76, 39.4], [3.19, 3.69, 38.74], [-0.01, 1.84, 38.08], [3.19, 3.69, 36.75], [-0.01, 1.84, 36.09], [1.59, 2.76, 35.43], [-0.01, 1.84, 34.1], [1.6, 2.77, 33.43], [3.19, 3.69, 32.86], [1.54, 2.73, 31.37], [-0.01, 3.71, 30.86], [-0.01, 1.84, 29.94], [4.79, 2.76, 47.28], [-0.01, 3.69, 46.65], [3.19, 1.84, 45.99], [-0.01, 3.68, 44.67], [3.19, 1.84, 44.01], [4.79, 2.76, 43.36], [3.19, 1.84, 42.05], [4.79, 2.76, 41.39], [-0.01, 3.69, 40.73], [4.79, 2.76, 39.4], [-0.01, 3.69, 38.74], [3.19, 1.84, 38.08], [-0.01, 3.69, 36.75], [3.19, 1.84, 36.09], [4.79, 2.76, 35.43], [3.19, 1.82, 34.11], [4.78, 2.77, 33.43], [-0.01, 3.67, 32.78], [-1.56, 2.74, 31.37], [3.19, 3.69, 30.54], [3.19, 1.46, 29.91], [-0.01, 5.53, 47.28], [4.79, 0.91, 46.65], [-1.61, 4.61, 45.99], [4.79, 0.91, 44.67], [-1.61, 4.61, 44.01], [-0.01, 5.53, 43.36], [-1.61, 4.61, 42.05], [-0.01, 5.53, 41.39], [4.79, 0.91, 40.73], [-0.01, 5.53, 39.4], [4.79, 0.91, 38.74], [-1.61, 4.61, 38.08], [4.79, 0.91, 36.75], [-1.61, 4.61, 36.09], [-0.01, 5.53, 35.43], [-1.6, 4.62, 34.11], [-0.01, 5.53, 33.49], [4.81, 0.92, 32.78], [-0.01, 5.54, 31.6], [1.61, 0.91, 30.86], [-1.28, 4.81, 29.91], [3.19, 5.53, 47.28], [1.59, 0.91, 46.65], [1.59, 4.61, 45.99], [1.59, 0.91, 44.67], [1.59, 4.61, 44.01], [3.19, 5.53, 43.36], [1.59, 4.61, 42.05], [3.19, 5.53, 41.39], [1.59, 0.91, 40.73], [3.19, 5.53, 39.4], [1.59, 0.91, 38.74], [1.59, 4.61, 38.08], [1.59, 0.91, 36.75], [1.59, 4.61, 36.09], [3.19, 5.53, 35.43], [1.57, 4.62, 34.11], [3.19, 5.52, 33.43], [1.57, 0.92, 32.78], [-0.01, 0.05, 31.37], [4.77, 0.91, 30.86], [1.26, 4.81, 29.91]], "largest_force_eV_per_A": 0.079}, "notes_on_the_results": {"warnings": ["Alone, the slab of BP has states deep in its gap, as a face that isn't fully reconstructed does. Its bare levels, the dipole and the work may therefore be far from a real surface's, and so may the line-up where the crystals hardly bond.", "The joined cell has rearranged, moving an atom of B in BP by 1.9 Å, and another search could end elsewhere.", "Alone, the slab of BP has rearranged, moving an atom of B by 2.2 Å. Its bare levels are that slab's, and the work is measured against it."]}, "run_times": ["structure search with the learned potential PET-MAD and D3 (156 atoms): 376 s on 16 vCPUs (AMD EPYC).", "r²SCAN+rVV10 potentials and edges of a bulk crystal in our DFT code, 2 runs (2 to 3 atoms): 4 to 6 s each on 16 vCPUs (AMD EPYC, Intel Xeon).", "HSE06 band edges of a bulk crystal in our DFT code, 2 runs (2 to 3 atoms): 4 to 7 s each on 16 vCPUs (AMD EPYC, Intel Xeon).", "r²SCAN+rVV10 relaxation of a slab in our DFT code (156 atoms): 760 s on 16 vCPUs (AMD EPYC).", "r²SCAN+rVV10 single point of a slab in our DFT code, 5 runs (72 to 156 atoms): 13 to 317 s each on 16 vCPUs (AMD EPYC, Intel Xeon).", "r²SCAN+rVV10 relaxation of a slab in our DFT code, 4 runs (72 to 156 atoms): 40 to 1,779 s each on 16 vCPUs (AMD EPYC)."]}